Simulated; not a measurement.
{"material": "amorphous Si₇₉Sc₁₁Ti₁₀ oxide", "family": "silicate, aluminate and oxynitride glasses", "design": {"Al": 0, "Mg": 0, "Sr": 0, "La": 0, "Y": 0, "Sc": 11, "Ta": 0, "Ti": 10, "nitrogen": 0}, "nominal_atomic_percent": {"Si": 26.82, "Sc": 3.73, "Ti": 3.4, "O": 66.04}, "method": "One small cell of this glass, which a learned potential quenched from the melt. r²SCAN in the DFT code relaxed the atoms without spin, in a cell whose volume the potential had set, and HSE06 was run on the result. A gap lies between a cell's highest filled and lowest empty levels at Γ, so tail and defect states count. The formation energy is from the elements' crystals and O₂ and N₂ molecules, with no correction. The quench is many orders of magnitude faster than any real melt's, and the glass has no hydrogen or pores, so a deposited film may be denser or lighter. This composition may crystallise or unmix when it is really melted.", "check_against_measurements": "None of these values has been checked against measurements.", "atoms_in_the_cell": {"O": 52, "Sc": 4, "Si": 21, "Ti": 2}, "shows_crystalline_order": false, "formation_energy_ev_per_atom": -3.019, "r2scan_gap_ev": 3.643, "hse06_gap_ev": 4.98, "relaxation": {"converged": true, "steps": 11, "energy_change_ev": -0.122, "largest_force_left_ev_per_angstrom": 0.018}, "structure_from_the_learned_potential": {"cubic_cell_side_angstrom": 10.633, "positions_angstrom": {"O": [[8.197, 8.924, 1.973], [4.007, 0.039, 8.234], [1.979, 5.641, 2.097], [0.351, 0.964, 1.603], [0.462, 5.465, 4.179], [6.333, 0.354, 9.349], [4.52, 9.772, 0.015], [7.024, 8.334, 4.409], [0.595, 7.48, 5.788], [6.64, 4.943, 5.294], [8.632, 4.52, 8.594], [4.431, 5.384, 3.588], [6.362, 3.53, 3.094], [10.112, 9.341, 8.087], [9.398, 5.614, 6.199], [4.699, 6.648, 9.096], [0.353, 3.536, 2.341], [8.279, 8.385, 9.836], [9.981, 5.86, 1.806], [6.166, 4.465, 9.488], [8.256, 1.16, 7.923], [7.928, 8.178, 7.112], [1.782, 1.743, 3.576], [2.598, 8.456, 9.522], [2.488, 8.971, 6.719], [6.683, 10.254, 6.073], [1.181, 0.33, 9.801], [4.474, 3.928, 1.371], [5.439, 1.889, 7.043], [2.194, 9.7, 1.244], [10.407, 9.173, 0.635], [7.763, 2.522, 10.073], [2.295, 2.607, 0.963], [2.783, 7.681, 4.23], [8.586, 4.406, 3.413], [9.346, 7.442, 4.068], [3.031, 6.532, 6.577], [7.446, 6.534, 2.459], [4.401, 1.817, 10.305], [3.765, 7.633, 1.33], [2.841, 2.306, 7.88], [3.344, 1.062, 5.645], [9.783, 6.811, 8.468], [8.007, 4.723, 0.642], [4.562, 4.693, 7.377], [7.692, 2.491, 5.193], [2.453, 3.61, 5.458], [8.525, 0.177, 0.004], [3.511, 4.265, 9.684], [0.598, 4.658, 7.892], [5.452, 7.788, 6.399], [4.109, 2.687, 3.696]], "Sc": [[1.343, 9.711, 8.341], [4.971, 5.811, 5.75], [2.421, 4.159, 7.368], [3.979, 8.009, 7.932]], "Si": [[3.237, 8.833, 0.36], [6.815, 8.634, 6.009], [7.784, 1.039, 9.492], [2.185, 7.68, 5.76], [4.783, 0.392, 9.688], [8.794, 9.28, 0.478], [9.795, 5.347, 7.791], [9.007, 8.215, 8.354], [7.683, 4.1, 9.837], [0.534, 5.108, 2.609], [8.457, 5.322, 2.051], [3.891, 1.358, 7.16], [3.627, 3.124, 0.241], [4.823, 3.887, 2.931], [7.357, 3.86, 4.349], [2.861, 2.291, 4.656], [8.017, 7.862, 3.213], [4.794, 5.064, 8.951], [0.848, 10.401, 0.629], [1.218, 2.209, 2.126], [10.188, 6.466, 5.064]], "Ti": [[7.088, 1.341, 6.508], [3.274, 6.675, 2.773]]}}, "structure_relaxed_by_dft": {"cubic_cell_side_angstrom": 10.633, "positions_angstrom": {"O": [[8.194, 8.937, 1.976], [4.016, 0.046, 8.217], [1.971, 5.615, 2.144], [0.377, 0.951, 1.62], [0.457, 5.453, 4.222], [6.326, 0.291, 9.364], [4.481, 9.756, 0.017], [7.037, 8.335, 4.398], [0.574, 7.449, 5.824], [6.654, 4.962, 5.275], [8.656, 4.442, 8.598], [4.45, 5.418, 3.575], [6.421, 3.594, 3.061], [10.118, 9.33, 8.128], [9.34, 5.628, 6.206], [4.631, 6.659, 9.036], [0.396, 3.493, 2.414], [8.25, 8.419, 9.842], [9.999, 5.818, 1.819], [6.185, 4.574, 9.464], [8.224, 1.178, 7.944], [7.946, 8.231, 7.098], [1.908, 1.684, 3.538], [2.581, 8.481, 9.473], [2.46, 8.975, 6.683], [6.685, 10.278, 6.037], [1.218, 0.307, 9.823], [4.502, 3.901, 1.382], [5.461, 1.916, 7.078], [2.166, 9.634, 1.257], [10.381, 9.187, 0.629], [7.626, 2.518, 10.094], [2.312, 2.604, 0.955], [2.723, 7.658, 4.193], [8.637, 4.424, 3.447], [9.347, 7.423, 4.055], [3.049, 6.552, 6.54], [7.473, 6.532, 2.445], [4.417, 1.806, 10.307], [3.73, 7.584, 1.277], [2.844, 2.317, 7.881], [3.393, 1.068, 5.659], [9.706, 6.787, 8.498], [8.027, 4.701, 0.652], [4.539, 4.67, 7.355], [7.685, 2.506, 5.208], [2.386, 3.565, 5.452], [8.536, 0.213, 0.012], [3.543, 4.26, 9.695], [0.585, 4.694, 7.838], [5.473, 7.815, 6.394], [4.194, 2.753, 3.796]], "Sc": [[1.33, 9.759, 8.316], [5.009, 5.824, 5.761], [2.387, 4.152, 7.318], [3.954, 8.046, 7.891]], "Si": [[3.201, 8.806, 0.332], [6.828, 8.66, 5.993], [7.747, 1.044, 9.507], [2.159, 7.679, 5.745], [4.773, 0.371, 9.686], [8.779, 9.304, 0.478], [9.764, 5.338, 7.789], [8.99, 8.221, 8.372], [7.672, 4.099, 9.835], [0.523, 5.07, 2.662], [8.469, 5.304, 2.059], [3.91, 1.382, 7.174], [3.654, 3.12, 0.241], [4.869, 3.915, 2.942], [7.389, 3.863, 4.352], [2.908, 2.281, 4.658], [8.029, 7.86, 3.203], [4.777, 5.073, 8.92], [0.848, 10.382, 0.645], [1.273, 2.18, 2.135], [10.159, 6.458, 5.078]], "Ti": [[7.083, 1.349, 6.519], [3.25, 6.673, 2.758]]}}, "run_times": ["a learned potential's quench at 7 K/ps in LAMMPS, 4 melts to a run, 4 runs (398 to 400 atoms): 4,223 to 4,331 s each on 4 vCPUs (AMD EPYC).", "a learned potential's quench of 6 small cells in LAMMPS (80 atoms): 216 s on 4 vCPUs (AMD EPYC).", "r²SCAN relaxation, 6 runs (79 to 82 atoms): 36 to 82 s each on 16 vCPUs (AMD EPYC).", "r²SCAN single point, 6 runs (79 to 82 atoms): 6 to 10 s each on 16 vCPUs (AMD EPYC, Intel Xeon).", "HSE06 single point, 6 runs (79 to 82 atoms): 12 to 26 s each on 16 vCPUs (AMD EPYC, Intel Xeon)."]}